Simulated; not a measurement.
{"material": "amorphous Ge₃₄Si₁₉Se₃₇.₆Te₉.₄", "family": "chalcogenide glasses", "design": {"Ge": 34, "As": 0, "Sb": 0, "Si": 19, "Ga": 0, "chalcogens": {"Se": 80, "Te": 20}}, "nominal_atomic_percent": {"Ge": 34, "Si": 19, "Se": 37.6, "Te": 9.4}, "method": "One small cell of this glass, which a learned potential quenched from the melt. r²SCAN-D3 in the DFT code relaxed the atoms without spin, in a cell whose volume the potential had set, and HSE06 was run on the result. A gap lies between a cell's highest filled and lowest empty levels at Γ. The gap without tail states leaves about four orbitals per hundred atoms out of each band. The formation energy is from the elements' crystals, with no correction. The quench is many orders of magnitude faster than any real melt's, and the glass has no hydrogen or pores, so a deposited film may be denser or lighter. This composition may crystallise or unmix when it is really melted. In tests r²SCAN-D3 lowered the potential's resting cells by 20 to 75 meV/atom, so the potential's structures are approximate.", "check_against_measurements": "None of these values has been checked against measurements.", "atoms_in_the_cell": {"Ge": 27, "Se": 30, "Si": 15, "Te": 8}, "shows_crystalline_order": false, "formation_energy_ev_per_atom": -0.111, "r2scan_gap_ev": 0.402, "r2scan_gap_without_tail_states_ev": 1.549, "hse06_gap_ev": 0.635, "hse06_gap_without_tail_states_ev": 1.92, "relaxation": {"converged": true, "steps": 9, "energy_change_ev": -1.898, "largest_force_left_ev_per_angstrom": 0.054}, "structure_from_the_learned_potential": {"cubic_cell_side_angstrom": 13.188, "positions_angstrom": {"Ge": [[2.549, 12.201, 8.793], [8.429, 9.771, 10.544], [2.649, 10.702, 12.008], [2.334, 1.305, 7.867], [9.989, 8.861, 7.348], [9.988, 5.073, 5.756], [4.48, 8.986, 8.753], [1.131, 11.095, 1.899], [1.518, 7.255, 12.919], [12.149, 11.238, 11.634], [5.689, 2.926, 10.344], [12.946, 0.95, 4.9], [2.687, 3.364, 4.552], [9.413, 0.244, 3.23], [12.134, 11.576, 0.856], [6.78, 4.092, 7.02], [4.384, 5.136, 11.001], [2.143, 8.189, 8.669], [1.25, 4.183, 2.652], [5.871, 9.718, 6.82], [7.305, 6.237, 8.305], [6.665, 11.6, 10.033], [4.29, 11.008, 10.118], [11.337, 0.565, 1.684], [4.033, 7.901, 3.862], [8.426, 5.819, 3.841], [0.737, 8.569, 1.703]], "Se": [[7.758, 9.068, 12.837], [5.249, 1.129, 11.928], [5.744, 12.355, 1.63], [11.276, 8.515, 5.275], [2.277, 1.059, 5.43], [9.773, 11.965, 5.1], [2.374, 4.923, 6.329], [12.573, 2.918, 10.295], [7.496, 9.302, 3.305], [9.979, 11.994, 10.902], [13.084, 5.498, 12.661], [8.014, 2.227, 9.925], [9.343, 5.777, 9.498], [6.013, 5.155, 4.906], [4.374, 10.398, 4.855], [4.185, 9.046, 1.63], [7.68, 7.964, 6.524], [8.628, 3.735, 2.582], [3.697, 6.151, 0.088], [2.434, 2.748, 12.388], [10.343, 1.761, 13.048], [12.123, 4.201, 4.957], [12.192, 0.741, 7.423], [11.57, 7.91, 1.492], [5.109, 3.335, 1.634], [2.339, 5.14, 9.661], [6.141, 1.41, 4.534], [12.759, 6.197, 8.152], [0.179, 11.48, 4.273], [8.95, 2.855, 6.34]], "Si": [[11.256, 10.513, 4.177], [8.292, 2.165, 4.173], [5.541, 10.411, 2.819], [0.203, 4.413, 6.848], [8.546, 10.155, 1.456], [0.218, 2.458, 8.212], [8.06, 12.409, 1.502], [10.806, 9.974, 1.933], [7.26, 0.456, 11.125], [1.039, 4.154, 11.253], [8.937, 0.033, 12.659], [10.517, 6.455, 7.686], [5.022, 3.306, 3.912], [3.05, 4.102, 0.963], [1.478, 8.725, 11.004]], "Te": [[1.213, 10.39, 7.514], [4.855, 2.244, 7.946], [0.518, 1.633, 2.103], [5.875, 7.331, 10.283], [1.071, 12.729, 11.021], [7.081, 11.905, 7.496], [12.155, 8.832, 10.724], [1.384, 7.509, 3.971]]}}, "structure_relaxed_by_dft": {"cubic_cell_side_angstrom": 13.188, "positions_angstrom": {"Ge": [[2.397, 12.295, 8.84], [8.51, 9.841, 10.599], [2.552, 10.687, 12.069], [2.281, 1.376, 7.734], [10.018, 8.906, 7.412], [9.789, 5.048, 5.79], [4.239, 9.208, 8.764], [1.447, 11.137, 1.783], [1.453, 7.385, 12.63], [12.123, 11.295, 11.675], [5.369, 2.904, 10.611], [12.839, 0.594, 4.876], [2.509, 3.326, 4.392], [9.543, 0.271, 3.23], [12.303, 11.539, 0.9], [6.682, 3.865, 7.277], [4.412, 5.353, 11.046], [2.076, 8.113, 8.333], [0.958, 4.08, 2.504], [5.889, 9.788, 6.965], [7.038, 6.333, 8.461], [6.698, 11.677, 10.108], [4.228, 11.245, 10.211], [11.47, 0.577, 1.618], [4.331, 7.673, 3.645], [8.164, 5.798, 3.899], [0.913, 8.579, 1.586]], "Se": [[7.938, 8.928, 12.859], [5.208, 1.116, 12.187], [5.97, 12.322, 1.711], [11.203, 8.474, 5.295], [2.236, 1.01, 5.303], [9.978, 12.046, 5.112], [2.269, 4.834, 6.252], [12.696, 2.838, 10.209], [7.737, 9.355, 3.383], [9.905, 12.019, 10.9], [13.067, 5.534, 12.512], [7.789, 2.615, 10.181], [9.122, 5.881, 9.605], [5.94, 5.057, 5.154], [4.557, 10.161, 4.885], [4.424, 9.097, 1.593], [7.604, 8.016, 6.68], [8.571, 3.714, 2.647], [3.597, 6.209, 0.078], [2.56, 2.833, 12.266], [10.359, 1.809, 13.041], [11.914, 4.361, 4.88], [12.206, 0.618, 7.452], [11.799, 7.786, 1.668], [5.1, 3.514, 1.669], [2.454, 5.251, 9.636], [6.076, 1.402, 4.521], [12.579, 6.162, 8.153], [0.306, 11.283, 4.24], [8.914, 2.74, 6.371]], "Si": [[11.322, 10.439, 4.173], [8.272, 2.119, 4.189], [5.776, 10.34, 2.863], [0.036, 4.461, 6.751], [8.758, 10.043, 1.433], [0.149, 2.457, 8.041], [8.266, 12.298, 1.501], [10.99, 9.873, 1.923], [7.185, 0.618, 11.155], [1.082, 4.206, 11.146], [8.916, 0.115, 12.639], [10.332, 6.452, 7.737], [4.935, 3.305, 3.946], [2.937, 4.111, 1.009], [1.562, 8.837, 10.658]], "Te": [[1.148, 10.504, 7.507], [4.829, 1.877, 8.16], [0.73, 1.361, 1.892], [5.694, 7.738, 10.405], [1.075, 12.78, 11.127], [7.098, 11.995, 7.512], [12.2, 8.903, 10.762], [1.738, 7.114, 3.559]]}}, "run_times": ["a learned potential's quench at 0.5 K/ps in LAMMPS, 4 melts to a run, 4 runs (400 to 401 atoms): 5,871 to 7,648 s each on 4 vCPUs (AMD EPYC).", "a learned potential's quench of 6 small cells in LAMMPS (80 atoms): 277 s on 4 vCPUs (AMD EPYC).", "r²SCAN-D3 relaxation, 6 runs (78 to 80 atoms): 104 to 204 s each on 16 vCPUs (AMD EPYC, Intel Xeon).", "r²SCAN-D3 single point, 6 runs (78 to 80 atoms): 8 to 19 s each on 16 vCPUs (AMD EPYC, Intel Xeon).", "HSE06 single point, 6 runs (78 to 80 atoms): 31 to 72 s each on 16 vCPUs (AMD EPYC, Intel Xeon)."]}